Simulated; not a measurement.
{"material": "amorphous Si₉₀Sc₁₀ oxynitride with 37% N", "family": "silicate, aluminate and oxynitride glasses", "design": {"Al": 0, "Mg": 0, "Sr": 0, "La": 0, "Y": 0, "Sc": 10, "Ta": 0, "Ti": 0, "nitrogen": 37}, "nominal_atomic_percent": {"Si": 34.02, "Sc": 3.78, "O": 39.19, "N": 23.01}, "method": "One small cell of this glass, which a learned potential quenched from the melt. r²SCAN in the DFT code relaxed the atoms without spin, in a cell whose volume the potential had set, and HSE06 was run on the result. A gap lies between a cell's highest filled and lowest empty levels at Γ, so tail and defect states count. The formation energy is from the elements' crystals and O₂ and N₂ molecules, with no correction. The quench is many orders of magnitude faster than any real melt's, and the glass has no hydrogen or pores, so a deposited film may be denser or lighter. This composition may crystallise, unmix or lose nitrogen when it is really melted.", "check_against_measurements": "None of these values has been checked against measurements.", "atoms_in_the_cell": {"N": 19, "O": 32, "Sc": 3, "Si": 28}, "shows_crystalline_order": false, "formation_energy_ev_per_atom": -2.191, "r2scan_gap_ev": 3.445, "hse06_gap_ev": 4.594, "relaxation": {"converged": true, "steps": 6, "energy_change_ev": -0.1, "largest_force_left_ev_per_angstrom": 0.047}, "structure_from_the_learned_potential": {"cubic_cell_side_angstrom": 10.171, "positions_angstrom": {"N": [[8.921, 5.113, 7.569], [2.529, 6.365, 5.108], [2.471, 5.552, 0.724], [6.428, 7.059, 0.652], [9.02, 8.366, 3.533], [7.044, 1.164, 6.672], [6.423, 6.413, 8.007], [4.864, 5.647, 6.039], [7.101, 3.526, 7.186], [8.835, 3.257, 4.848], [3.89, 4.739, 8.512], [6.921, 9.206, 8.62], [7.37, 8.789, 5.743], [3.725, 4.16, 3.595], [9.551, 1.922, 2.051], [3.952, 6.907, 2.653], [1.304, 6.164, 8.087], [1.641, 8.567, 3.829], [9.877, 0.218, 5.142]], "O": [[6.14, 0.974, 0.269], [7.595, 0.645, 3.792], [5.116, 9.307, 1.848], [8.749, 7.185, 9.144], [2.332, 9.981, 6.038], [7.901, 5.768, 5.034], [3.783, 7.106, 8.554], [0.254, 6.855, 2.033], [2.538, 2.526, 8.859], [9.767, 2.178, 6.915], [4.956, 9.82, 6.681], [2.035, 2.526, 1.543], [7.135, 4.574, 9.733], [5.058, 4.787, 1.265], [0.787, 1.024, 10.012], [6.463, 7.281, 3.294], [3.515, 0.777, 0.453], [10.077, 5.238, 10.14], [8.205, 1.615, 8.979], [0.615, 7.999, 6.243], [5.047, 1.874, 2.391], [4.611, 2.381, 7.195], [2.784, 3.842, 6.257], [3.892, 1.217, 4.589], [7.533, 4.827, 2.141], [8.532, 10.007, 0.526], [1.056, 2.37, 4.169], [0.247, 5.406, 5.555], [4.165, 8.645, 4.634], [0.566, 9.512, 1.642], [5.788, 2.853, 4.775], [0.566, 4.403, 2.441]], "Sc": [[8.358, 6.429, 3.15], [6.312, 7.047, 5.341], [7.801, 2.49, 3.205]], "Si": [[4.468, 2.539, 3.782], [9.839, 5.989, 8.704], [1.024, 9.295, 5.32], [7.333, 4.898, 8.148], [8.376, 9.595, 4.547], [5.462, 7.718, 2.062], [6.006, 2.496, 6.385], [4.914, 0.657, 1.266], [3.733, 5.276, 2.071], [0.325, 8.383, 2.748], [3.506, 4.946, 5.221], [2.227, 1.73, 0.098], [9.977, 1.988, 5.233], [6.567, 5.288, 0.906], [3.399, 3.329, 7.718], [8.954, 4.733, 5.806], [2.744, 5.893, 9.13], [0.839, 5.494, 1.267], [3.864, 10.026, 5.497], [7.123, 7.556, 9.198], [0.755, 2.769, 2.578], [6.599, 9.713, 6.922], [1.234, 6.483, 6.285], [8.217, 2.133, 7.459], [4.752, 6.018, 7.704], [3.053, 7.596, 3.999], [9.892, 0.597, 1.033], [7.411, 0.349, 9.658]]}}, "structure_relaxed_by_dft": {"cubic_cell_side_angstrom": 10.171, "positions_angstrom": {"N": [[8.922, 5.1, 7.567], [2.531, 6.373, 5.128], [2.464, 5.549, 0.738], [6.399, 7.058, 0.636], [8.992, 8.359, 3.525], [7.053, 1.17, 6.66], [6.42, 6.434, 7.988], [4.865, 5.653, 6.045], [7.101, 3.531, 7.177], [8.86, 3.245, 4.814], [3.892, 4.743, 8.523], [6.926, 9.229, 8.618], [7.323, 8.796, 5.724], [3.73, 4.169, 3.603], [9.59, 1.907, 2.063], [3.946, 6.913, 2.656], [1.293, 6.156, 8.095], [1.619, 8.563, 3.844], [9.856, 0.216, 5.121]], "O": [[6.17, 0.999, 0.29], [7.577, 0.643, 3.761], [5.136, 9.315, 1.844], [8.727, 7.16, 9.171], [2.313, 9.975, 6.042], [7.919, 5.755, 5.013], [3.782, 7.112, 8.574], [0.233, 6.836, 2.051], [2.539, 2.524, 8.867], [9.777, 2.181, 6.901], [4.931, 9.843, 6.691], [2.058, 2.522, 1.541], [7.109, 4.58, 9.709], [5.043, 4.791, 1.259], [0.81, 1.012, 10.024], [6.467, 7.292, 3.279], [3.539, 0.776, 0.445], [10.072, 5.227, 10.155], [8.211, 1.629, 8.97], [0.596, 7.996, 6.255], [5.035, 1.882, 2.4], [4.625, 2.377, 7.225], [2.797, 3.838, 6.27], [3.88, 1.215, 4.591], [7.533, 4.832, 2.102], [8.542, 10.02, 0.53], [1.088, 2.358, 4.182], [0.255, 5.401, 5.553], [4.157, 8.641, 4.642], [0.57, 9.488, 1.643], [5.773, 2.867, 4.784], [0.592, 4.398, 2.457]], "Sc": [[8.372, 6.429, 3.127], [6.341, 7.019, 5.324], [7.832, 2.472, 3.171]], "Si": [[4.468, 2.53, 3.801], [9.836, 5.977, 8.713], [1.002, 9.292, 5.331], [7.318, 4.915, 8.123], [8.345, 9.591, 4.537], [5.473, 7.729, 2.045], [6.005, 2.499, 6.392], [4.931, 0.667, 1.267], [3.733, 5.274, 2.079], [0.311, 8.372, 2.758], [3.505, 4.951, 5.239], [2.242, 1.72, 0.1], [9.992, 1.978, 5.225], [6.557, 5.287, 0.888], [3.412, 3.325, 7.741], [8.966, 4.719, 5.796], [2.746, 5.905, 9.141], [0.829, 5.488, 1.278], [3.842, 10.02, 5.501], [7.113, 7.567, 9.186], [0.785, 2.761, 2.593], [6.576, 9.728, 6.915], [1.221, 6.49, 6.285], [8.224, 2.148, 7.444], [4.744, 6.029, 7.707], [3.033, 7.605, 4.003], [9.915, 0.579, 1.039], [7.433, 0.37, 9.657]]}}, "run_times": ["a learned potential's quench at 7 K/ps in LAMMPS, 4 melts to a run, 4 runs (397 to 402 atoms): 5,437 to 5,554 s each on 4 vCPUs (AMD EPYC).", "a learned potential's quench of 6 small cells in LAMMPS (82 atoms): 342 s on 4 vCPUs (AMD EPYC).", "r²SCAN relaxation, 6 runs (82 atoms): 17 to 89 s each on 16 vCPUs (AMD EPYC).", "r²SCAN single point, 6 runs (82 atoms): 6 to 17 s each on 16 vCPUs (AMD EPYC, Intel Xeon).", "HSE06 single point, 6 runs (82 atoms): 16 to 29 s each on 16 vCPUs (AMD EPYC, Intel Xeon)."]}